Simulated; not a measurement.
{"material": "R-3m LaCuO₂(01-12) on P4mm BaTiO₃(100)", "family": "junctions of semiconductors and insulators", "design": {"substrate": "BaTiO3", "film": "LaCuO2", "fit": 1}, "method": "One abrupt interface between two stoichiometric slabs in vacuum, at 0 K, with the film strained to the substrate. Indices are on the axes of each space group's standard setting. Each crystal was relaxed beforehand in r²SCAN+rVV10 in VASP. The learned potential PET-MAD ranked its faces and endings, and with D3 chose the arrangement, and but for magnetic metals and some other magnets set the film's thinning and inner displacements and each slab's far face, which DFT holds as they are. r²SCAN+rVV10 in our DFT code (PAW, 480 eV, dipole correction) relaxed up to 6 Å on each side of the interface, and the same atoms of each slab alone, for up to three pairs of endings. The values are those of the pair with the highest work of separation less the cost of its two cuts, which is the potential's less what the bare slabs gain in DFT. Band edges are those of the unstrained bulk crystals in HSE06, plus any spin–orbit shift from r²SCAN in VASP, lined up by the atoms' potentials in each slab's middle, and followed to the interface along any field there.", "check_against_measurements": {"summary": "The valence offsets were compared with published measurements on 103 pairs, whatever face was measured, and the conduction offsets on 40, many of them derived from measured gaps. They were 0.91 and 0.93 eV off (root mean square). Half of the valence offsets were within 0.38 eV, but 19 missed by over 1 eV, and the worst by 3.9 eV. Sorted afterwards, those with a face that is said to be made neutral by a partly filled plane, or with a warning of a field, did no better than predicting no change, and those with a gap of over 6 eV were about 1.2 eV off. The work and the dipole are unchecked. About a fifth of the library was added after this comparison: most of its magnets, ordered alloys and semimetals, every crystal of over 24 atoms, and those with Pr, Nd or a noble gas.", "properties": {"valence offset": {"bar": "missed, with a mean error in a change of 0.92 eV, against a bar of 0.35 and 1.76 for predicting no change", "least_change_taken_as_resolved": "0.95 eV"}, "conduction offset": {"bar": "missed, with a mean error in a change of 0.70 eV, against a bar of 0.35 and 1.42 for predicting no change", "least_change_taken_as_resolved": "0.95 eV"}}}, "known_limit": "Our DFT code often warns that a k-mesh, which is shifted off Γ, lacks the crystal's symmetry. For 107 bulk crystals with that warning, the HSE06 gaps were within 0.1 eV of VASP's. Its effect on the slabs is untested.", "warnings": ["Nothing tests how far the two crystals would react in time, or whether this interface could be grown. Other faces, endings or oxygen contents can give very different values."], "caution": "Some of these results are doubtful; see the notes after them.", "substrate": {"formula": "BaTiO3", "space_group": "P4mm", "lattice_lengths_A": [3.976, 3.976, 4.038], "face": "(100)", "cells_in_the_ending": 1, "outer_planes_before_relaxing": "TiO₂, BaO at 2.0 Å", "on_the_relaxed_bare_face": "each element's outermost atom lies at a depth of 0.0 Å for O, 0.1 Å for Ti and 1.9 Å for Ba", "hse06_gap_eV": 3.28, "r2scan_rvv10_gap_without_spin_orbit_coupling_eV": 2.21, "spin_orbit_coupling_included": true, "bare_ionisation_energy_eV": 7.45, "bare_electron_affinity_eV": 4.16}, "film": {"formula": "LaCuO2", "space_group": "R-3m", "lattice_lengths_A": [3.832, 3.832, 16.906], "face": "(01-12)", "cells_in_the_ending": 1, "outer_planes_before_relaxing": "O, LaCu at 0.7 Å, O at 1.3 Å", "on_the_relaxed_bare_face": "each element's outermost atom lies at a depth of 0.0 Å for O, 0.5 Å for La and 0.5 Å for Cu", "note": "The lattice lengths are the unstrained crystal's, and the bare levels the strained film's.", "hse06_gap_eV": 3.82, "r2scan_rvv10_gap_without_spin_orbit_coupling_eV": 2.72, "spin_orbit_coupling_included": true, "bare_ionisation_energy_eV": 5.23, "bare_electron_affinity_eV": 1.41}, "fit": "2 cells of LaCuO₂(01-12) on 3 of BaTiO₃(100), with [2-1-10] along [010], in 48.2 Å² and 123 atoms; the film is strained by +3.8% and +0.1% in the plane and −1.7% along its normal", "values": {"valence_offset_eV": 1.41, "conduction_offset_eV": 1.94, "work_of_separation_J_per_m2": 1.68, "shortest_distance_across_A": 1.85, "interface_dipole_eV": -0.81, "alignment": "staggered (type II), with the lower conduction edge in BaTiO₃ and the higher valence edge in LaCuO₂"}, "standard_errors": {}, "definitions": {"valence_offset_eV": "The film's valence edge less the substrate's.", "conduction_offset_eV": "The film's conduction edge less the substrate's.", "work_of_separation_J_per_m2": "The energy to part the interface into two relaxed slabs, with the film still strained.", "shortest_distance_across_A": "The shortest distance between an atom of the substrate and one of the film.", "interface_dipole_eV": "How far joining raises the film's levels against the substrate's, from where a common vacuum level puts them."}, "search": ["the learned potential PET-MAD, with D3's dispersion, relaxed 32 placings of 2 pairs of endings, and has a work of separation of 1.77 J/m² for this one", "BaTiO₃ ends, before relaxing and in one cell of its face, in TiO₂, BaO at 2.0 Å", "LaCuO₂ ends, before relaxing and in one cell of its face, in O, LaCu at 0.7 Å, O at 1.3 Å"], "other_endings": ["in the same DFT with BaTiO₃ ending in BaO, TiO₂ at 2.0 Å, which ranks 0.87 J/m² behind: valence offset +0.07 eV, conduction offset +0.60 eV, dipole +1.47 eV and work of separation 0.81 J/m², with a bare ionisation energy of 3.83 eV for BaTiO₃ and O–Ba nearest across (its joined cell's furthest atom, of Cu, moved 0.51 Å)"], "bonding": "shortest distance across 1.85 Å (O–Ti, the film's atom first); contacts within 1.17 times their covalent radii and 0.7 Å of both atoms' shortest: O–Ti 4.2 per nm² at 1.85–1.88 Å, La–O 16.6 per nm² at 2.52–3.19 Å, Cu–Ti 2.1 per nm² at 3.22 Å", "structure": {"cell_A": [[3.976, 0.0, 0.0], [0.0, 12.114, 0.0], [0.0, 0.0, 50.4]], "symbols": "Ba O Ti O O Ba O Ti O O Ba O Ti O O Ba O Ti O O Ba O Ti O O Ba O Ti O O Ba O Ti O O Ba O Ti O O Ba O Ti O O Ba O Ti O O Ba O Ti O O Ba O Ti O O Ba O Ti O O Ba O Ti O O Ba O Ti O O O La Cu O O La Cu O O La Cu O O La Cu O O La Cu O O La Cu O O La Cu O O La Cu O O La Cu O O La Cu O O La Cu O O La Cu O", "substrate_atoms": 75, "positions_from_the_learned_potential_A": [[0.01, 0.02, 7.58], [1.98, 1.97, 7.53], [2.0, 2.07, 9.43], [1.99, 3.97, 9.44], [3.97, 1.98, 9.44], [0.0, 0.01, 11.48], [1.99, 1.97, 11.47], [1.99, 2.09, 13.44], [1.99, 3.95, 13.44], [0.0, 1.97, 13.44], [0.0, 0.01, 15.43], [1.99, 1.97, 15.43], [1.99, 2.09, 17.42], [1.99, 3.95, 17.42], [0.0, 1.97, 17.42], [0.0, 0.01, 19.41], [1.99, 1.97, 19.41], [1.94, 2.1, 21.39], [2.0, 3.95, 21.39], [0.04, 1.95, 21.39], [3.97, 0.03, 23.39], [2.01, 1.91, 23.34], [1.96, 2.25, 25.32], [1.97, 4.03, 25.11], [0.02, 1.94, 25.3], [0.01, 4.06, 7.58], [1.98, 6.01, 7.53], [2.0, 6.11, 9.43], [1.99, 8.01, 9.44], [3.97, 6.02, 9.44], [0.0, 4.05, 11.48], [1.99, 6.01, 11.47], [1.99, 6.13, 13.44], [1.99, 7.99, 13.44], [0.0, 6.01, 13.44], [0.0, 4.05, 15.43], [1.99, 6.01, 15.43], [1.99, 6.13, 17.42], [1.99, 7.99, 17.42], [0.0, 6.01, 17.42], [0.0, 4.05, 19.41], [1.99, 6.01, 19.41], [1.96, 6.15, 21.41], [2.01, 8.04, 21.41], [0.02, 6.05, 21.38], [3.97, 4.1, 23.33], [1.99, 6.08, 23.33], [2.06, 5.98, 25.5], [1.97, 7.94, 25.57], [3.94, 6.06, 25.41], [0.01, 8.1, 7.58], [1.98, 10.04, 7.53], [2.0, 10.15, 9.43], [1.99, 12.04, 9.44], [3.97, 10.06, 9.44], [0.0, 8.09, 11.48], [1.99, 10.05, 11.47], [1.99, 10.16, 13.44], [1.99, 12.03, 13.44], [0.0, 10.05, 13.44], [0.0, 8.09, 15.43], [1.99, 10.05, 15.43], [1.99, 10.16, 17.42], [1.99, 12.03, 17.42], [0.0, 10.05, 17.42], [0.0, 8.09, 19.41], [1.99, 10.05, 19.41], [1.93, 10.12, 21.31], [2.01, 11.96, 21.42], [0.05, 10.03, 21.46], [0.0, 8.02, 23.45], [2.0, 10.02, 23.59], [2.01, 10.11, 25.39], [1.99, 11.93, 25.55], [3.97, 9.94, 25.8], [0.02, 6.19, 42.87], [2.0, 7.35, 42.44], [0.02, 4.48, 42.35], [0.02, 2.75, 41.88], [2.0, 7.38, 40.11], [0.01, 2.69, 39.5], [2.0, 5.69, 39.49], [2.01, 4.0, 38.87], [0.01, 2.62, 37.07], [2.0, 3.95, 36.46], [0.01, 6.98, 36.46], [0.02, 5.28, 35.85], [2.0, 3.84, 34.04], [0.02, 5.17, 33.43], [2.0, 2.13, 33.43], [2.01, 6.49, 32.81], [0.02, 4.98, 30.99], [2.01, 6.49, 30.39], [0.01, 3.39, 30.14], [0.0, 1.67, 29.55], [1.97, 5.79, 27.38], [0.0, 0.55, 27.37], [1.99, 3.95, 27.7], [2.0, 2.14, 27.19], [0.02, 0.14, 42.87], [2.0, 1.29, 42.44], [0.02, 10.54, 42.35], [0.02, 8.81, 41.88], [2.0, 1.33, 40.11], [0.01, 8.75, 39.5], [2.0, 11.74, 39.49], [2.01, 10.05, 38.87], [0.01, 8.68, 37.07], [2.0, 10.01, 36.46], [0.01, 0.92, 36.46], [0.02, 11.33, 35.85], [2.0, 9.9, 34.04], [0.02, 11.22, 33.43], [2.0, 8.19, 33.43], [2.01, 0.43, 32.81], [0.01, 11.24, 31.06], [1.99, 0.63, 30.5], [0.02, 9.49, 30.54], [0.02, 7.71, 30.2], [1.99, 11.76, 28.4], [0.03, 7.72, 27.39], [2.01, 9.99, 28.62], [2.01, 8.23, 28.4]], "relaxed_positions_A": [[0.01, 0.02, 7.58], [1.98, 1.97, 7.53], [2.0, 2.07, 9.43], [1.99, 3.97, 9.44], [3.97, 1.98, 9.44], [0.0, 0.01, 11.48], [1.99, 1.97, 11.47], [1.99, 2.09, 13.44], [1.99, 3.95, 13.44], [0.0, 1.97, 13.44], [0.0, 0.01, 15.43], [1.99, 1.97, 15.43], [1.99, 2.09, 17.42], [1.99, 3.95, 17.42], [0.0, 1.97, 17.42], [0.0, 0.01, 19.41], [1.99, 1.97, 19.41], [1.95, 2.1, 21.41], [2.0, 3.95, 21.39], [0.03, 1.96, 21.38], [3.97, 0.03, 23.41], [2.0, 1.92, 23.33], [1.96, 2.25, 25.34], [1.98, 4.04, 25.1], [0.01, 1.94, 25.3], [0.01, 4.06, 7.58], [1.98, 6.01, 7.53], [2.0, 6.11, 9.43], [1.99, 8.01, 9.44], [3.97, 6.02, 9.44], [0.0, 4.05, 11.48], [1.99, 6.01, 11.47], [1.99, 6.13, 13.44], [1.99, 7.99, 13.44], [0.0, 6.01, 13.44], [0.0, 4.05, 15.43], [1.99, 6.01, 15.43], [1.99, 6.13, 17.42], [1.99, 7.99, 17.42], [0.0, 6.01, 17.42], [0.0, 4.05, 19.41], [1.99, 6.01, 19.41], [1.96, 6.16, 21.43], [2.01, 8.05, 21.4], [0.02, 6.06, 21.38], [3.97, 4.1, 23.34], [1.99, 6.08, 23.32], [2.05, 5.98, 25.54], [1.97, 7.94, 25.57], [3.94, 6.06, 25.42], [0.01, 8.1, 7.58], [1.98, 10.04, 7.53], [2.0, 10.15, 9.43], [1.99, 12.04, 9.44], [3.97, 10.06, 9.44], [0.0, 8.09, 11.48], [1.99, 10.05, 11.47], [1.99, 10.16, 13.44], [1.99, 12.03, 13.44], [0.0, 10.05, 13.44], [0.0, 8.09, 15.43], [1.99, 10.05, 15.43], [1.99, 10.16, 17.42], [1.99, 12.03, 17.42], [0.0, 10.05, 17.42], [0.0, 8.09, 19.41], [1.99, 10.05, 19.41], [1.93, 10.12, 21.34], [2.01, 11.96, 21.42], [0.05, 10.03, 21.46], [0.0, 8.02, 23.48], [2.0, 10.02, 23.58], [2.0, 10.11, 25.39], [1.99, 11.94, 25.54], [3.97, 9.94, 25.78], [0.01, 6.19, 42.91], [2.0, 7.35, 42.48], [0.01, 4.48, 42.4], [0.01, 2.75, 41.93], [2.0, 7.38, 40.16], [0.01, 2.69, 39.55], [2.0, 5.69, 39.53], [2.0, 4.0, 38.92], [0.01, 2.62, 37.12], [2.0, 3.95, 36.51], [0.01, 6.98, 36.51], [0.01, 5.27, 35.89], [2.0, 3.84, 34.08], [0.01, 5.16, 33.47], [2.0, 2.13, 33.47], [2.0, 6.49, 32.86], [0.01, 4.97, 30.99], [2.0, 6.49, 30.43], [0.01, 3.39, 30.14], [0.01, 1.67, 29.55], [1.98, 5.8, 27.4], [0.0, 0.56, 27.4], [1.98, 3.96, 27.69], [2.0, 2.15, 27.2], [0.01, 0.13, 42.91], [2.0, 1.29, 42.48], [0.01, 10.54, 42.4], [0.01, 8.8, 41.93], [2.0, 1.32, 40.16], [0.01, 8.75, 39.55], [2.0, 11.74, 39.53], [2.0, 10.05, 38.92], [0.01, 8.68, 37.12], [2.0, 10.01, 36.51], [0.01, 0.92, 36.51], [0.01, 11.33, 35.89], [2.0, 9.89, 34.08], [0.01, 11.22, 33.47], [2.0, 8.19, 33.47], [2.0, 0.43, 32.86], [0.01, 11.24, 31.06], [2.0, 0.62, 30.54], [0.01, 9.5, 30.53], [0.02, 7.71, 30.19], [1.99, 11.77, 28.42], [0.02, 7.74, 27.42], [2.0, 10.0, 28.61], [2.01, 8.24, 28.42]], "largest_force_eV_per_A": 0.028}, "notes_on_the_results": {"warnings": ["The joined cell has rearranged, moving an atom of O in LaCuO₂ by 1.8 Å, and another search could end elsewhere."]}, "run_times": ["structure search with the learned potential PET-MAD and D3 (123 atoms): 332 s on 16 vCPUs (AMD EPYC).", "r²SCAN+rVV10 potentials and edges of a bulk crystal in our DFT code, 2 runs (4 to 5 atoms): 7 to 9 s each on 16 vCPUs (Intel Xeon).", "HSE06 band edges of a bulk crystal in our DFT code, 2 runs (4 to 5 atoms): 7 to 14 s each on 16 vCPUs (AMD EPYC, Intel Xeon).", "r²SCAN+rVV10 relaxation of a slab in our DFT code, 5 runs (48 to 123 atoms): 57 to 592 s each on 16 vCPUs (AMD EPYC, Intel Xeon).", "r²SCAN+rVV10 single point of a slab in our DFT code, 5 runs (48 to 123 atoms): 21 to 203 s each on 16 vCPUs (AMD EPYC, Intel Xeon)."]}